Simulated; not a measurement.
{"property": "local vibrational modes of a defect", "host": "α-quartz SiO₂", "formula": "SiO2", "defect": "P on a site of Si paired with S on a site of O", "symbol": "P_Si–S_O", "charge": "-1", "space_group_of_the_host": "P3_221", "series": ["Local modes of P on a site of Si paired with another defect, in α-quartz SiO₂", "Local modes of P_Si–S_O in α-quartz SiO₂, by charge", "Local modes of P_Si–S_O(-1) across hosts"], "method": "Every value is calculated by DFT, and not measured, in the plane-wave PAW program VASP 6.6.1, and is in the meta-GGA r²SCAN unless it's under another method's name. The cell has 72 sites, on the lattice of r²SCAN in our DFT code, with one mean-value k-point, a cutoff of 500 eV and the PAW files O_GW_new, P_GW, S_GW and Si. Its charge has a uniform background, and its forces no correction for that. Each run began with a rough one in PBEsol, from neutral atoms, whose mismatch in charge can set off a BRMIX warning there. The form and spin that it starts from were the lowest at this charge in HSE06, in a search of many sites, shapes and spins in our DFT code, on an earlier build, in which this charge is stable for some Fermi levels. That leaves out states whose carrier spreads into the host's bands. Such a search misses a lower form in about 4% of cases. r²SCAN relaxed that start, and moved the light atom (P#1) by ±0.02 Å along three axes. The other force constants began as the perfect supercell's in r²SCAN, with guessed springs for new bonds. Those that a local mode needs were then calculated, by further moves along it, until at least 95% of it lay along calculated moves. That analysis is by our own code. To compare methods, the screened hybrid HSE06 and the GGAs PBEsol and RPBE were each set to relax the defect in that cell, and to move it there along the highest of those modes, up to three (only the highest of a degenerate set), allowing for a small change in their shape. All keep that one lattice. Each method's own would change its values. There is no dispersion term, spin–orbit coupling, temperature or zero-point expansion of the lattice.", "lab_check": "For modes of heavier atoms, r²SCAN passed a check against 45 measured lines in semiconductors, with none in an oxide. It found no mode for one. Its harmonic values of the rest were 2.0% off on average and 9% at worst, and its changes between defects in one host were 8% off, with the right sign in 269 of the 270 that were over 3%. HSE06 was about 2% off, and PBEsol and RPBE 3 to 4% too low. Over both H and heavier atoms, 45 isotope shifts were 4.6% off. Most of the measured lines were read in abstracts, reviews and tables, and no mode in a gap of the host's bands was among them.", "known_error": "In 95 defects in oxides, nitrides and other crystals with wide gaps, a cell of about twice this size changed local modes by 0.5% on average and 2.6% at most, but for one that relaxed otherwise. A 2×2×2 k-mesh changed those of about 120 defects by 0.2% on average and 3% at most. Harder PAW files at 950 eV changed 115 defects' modes by 0.5% on average and 7% at most. Moving every atom changed three defects' by at most 0.2%. A mode near a band's edge can count as local in one cell and not in another, and one can be missed if it's weakly localised, above all in a gap, or if it lies mostly on a displaced neighbour. Under 1,000 cm⁻¹ HSE06's values, which come from its forces, are now and then rough. ", "definitions": "A local mode here lies outside the perfect crystal's phonon bands (over 1% above their top, or in a gap and 2.5% clear of them), and has at least 30% of its kinetic energy on the light atoms and their neighbours. The defect's other atoms may have modes of their own, which are given apart, and only where they were calculated and lie over 2% above the bands. The point group is that of the atoms within about 3 Å of the defect, to 0.05 Å. Modes that it makes degenerate are given as one, at their mean, since the cell's shape and its k-points can split them, and can lower the point group too. Wavenumbers are harmonic unless they're called anharmonic, and are for each element's commonest isotope. Whether a mode shows in infrared absorption or Raman scattering isn't calculated. A light atom's force constants and own wavenumbers are with every other atom held, along its three principal axes, and aren't lines of a spectrum. Its quartiles are those of the wavenumbers among which its kinetic energy along that axis is shared once all atoms move. Inside the host's bands these are rough, since they rest mostly on the perfect crystal's force constants, and are no sharp lines. A small v is a vacancy.", "notes": ["The partly guessed force constants suggest a further mode above the host's bands, on the defect's other atoms, and higher than the local modes. It wasn't calculated, and may be false.", "RPBE has no values, as by our test it relaxed to another structure, or put the unpaired electrons elsewhere."], "structure_in_r²SCAN": {"shape": "One O lies between the sites, with 2 Si at 1.59 to 1.64 Å. One S lies between the sites, with 1 Si at 2.00 Å. One P lies 0.34 Å from a 4-fold site of Si, with 3 O at 1.64 to 1.67 Å. A 2-fold site of O is empty, 3.39 Å from the O, 1.16 Å from the S and 1.66 Å from the P. A 2-fold site of O is empty, 1.14 Å from the O, 1.91 Å from the S and 4.21 Å from the P. The two empty sites are 2.62 Å apart.", "point_group": "C1", "atoms_Å": {"P#1": "0.000 0.000 0.000", "O#2": "1.518 0.033 0.631", "O#3": "0.198 -1.272 -1.031", "O#4": "0.243 1.193 -1.139", "O#5": "-3.715 -1.355 2.860", "S#6": "-1.018 -1.736 1.830", "Si#7": "1.171 -2.388 -1.667", "Si#8": "-1.096 1.738 -1.886", "Si#9": "2.422 -0.401 1.903"}, "largest_force_left_eV/Å": 0.006}, "electrons_in_r²SCAN": {"net_spin_μB": 0, "least_gap_within_one_spin_at_the_k_point_eV": 3.6, "energies_of_other_net_spins_above_it_unrelaxed_eV": {"2 μB": 3.5}}, "top_of_the_host's_phonon_bands_in_r²SCAN": "1226 cm⁻¹, from the force constants of a perfect cell of 144 sites. Those lack the long-range field of the longest longitudinal optical waves, which may lie higher, or in a gap. Without that field a gap among the optical bands can also close, and a mode in it then isn't listed.", "local_modes": [{"r²SCAN_wavenumber_cm⁻¹": 970, "degeneracy": 1, "lies": "in the gap between the host's phonon bands, from 861 to 1062 cm⁻¹", "motion": "It's mostly a motion of other atoms, with under a tenth of its kinetic energy on P#1.", "shares_of_its_kinetic_energy": {"O#3": 0.35, "O#2": 0.31, "Si#7": 0.13, "Si#9": 0.1, "P#1": 0.02}, "moves_for_a_longest_of_1": {"P#1": "0.08 0.09 0.14", "O#2": "-0.64 0.16 -0.67", "O#3": "0.48 -0.75 -0.46", "O#4": "0.05 0.04 0.01", "Si#7": "-0.24 0.35 0.18", "Si#9": "0.23 -0.06 0.34"}, "changes_of_bonds_with_those_moves": {"P#1–O#2": -0.97, "P#1–O#3": 1.07}, "by_method_cm⁻¹": {"r²SCAN": 970, "HSE06": 990, "PBEsol": 949}, "methods'_range_as_%_of_their_mean": 4.3}, {"r²SCAN_wavenumber_cm⁻¹": 919, "degeneracy": 1, "lies": "in the gap between the host's phonon bands, from 861 to 1062 cm⁻¹", "motion": "It's mostly a motion of other atoms, with under a tenth of its kinetic energy on P#1.", "shares_of_its_kinetic_energy": {"O#4": 0.49, "Si#8": 0.32, "O#2": 0.05, "O#3": 0.03}, "moves_for_a_longest_of_1": {"P#1": "0.08 0.00 -0.03", "O#2": "-0.25 0.01 -0.18", "O#3": "-0.12 0.15 0.15", "O#4": "-0.77 0.41 -0.49", "Si#7": "0.07 -0.09 -0.04", "Si#8": "0.47 -0.21 0.31", "Si#9": "0.07 -0.03 0.12"}, "changes_of_bonds_with_those_moves": {"P#1–O#2": -0.36, "P#1–O#3": -0.26, "P#1–O#4": 0.49}, "by_method_cm⁻¹": {"r²SCAN": 919, "HSE06": 935, "PBEsol": 908}, "methods'_range_as_%_of_their_mean": 3.0}], "light_atoms_in_r²SCAN": [{"atom": "P#1", "neighbours_Å": {"O#2": 1.644, "O#3": 1.649, "O#4": 1.667}, "principal_axes": [{"axis": "-0.83 0.55 -0.03", "force_constant_eV/Å²": 32.4, "own_wavenumber_cm⁻¹": 533, "quartiles_cm⁻¹": [290, 500, 660]}, {"axis": "0.08 0.17 0.98", "force_constant_eV/Å²": 25.9, "own_wavenumber_cm⁻¹": 477, "quartiles_cm⁻¹": [210, 360, 630]}, {"axis": "0.54 0.82 -0.19", "force_constant_eV/Å²": 23.4, "own_wavenumber_cm⁻¹": 453, "quartiles_cm⁻¹": [160, 300, 640]}]}], "bonds_by_method_Å": {"mean from P#1 to O#2, O#3 and O#4": {"r²SCAN": 1.653, "HSE06": 1.646, "PBEsol": 1.675}}, "host_crystal": {"primitive_cell_Å": ["4.9192 0.0000 0.0000", "-2.4596 4.2602 0.0000", "0.0000 0.0000 5.4160"], "supercell_matrices": {"72 sites": [[-1, -2, -1], [1, 2, -1], [2, 0, -1]]}}, "run_times": ["r²SCAN relaxation, force constants and local modes, in VASP, in the small cell (72 atoms): 1,940 s on 16 vCPUs (AMD EPYC).", "HSE06 relaxation and displacements, in VASP, in the small cell (72 atoms): 5,505 s on 16 vCPUs (AMD EPYC).", "PBEsol relaxation and displacements, in VASP, in the small cell (72 atoms): 1,183 s on 16 vCPUs (AMD EPYC).", "RPBE relaxation and displacements, in VASP, in the small cell (72 atoms): 1,136 s on 16 vCPUs (AMD EPYC).", "r²SCAN single point at another spin, in VASP, in the small cell (72 atoms): 114 s on 16 vCPUs (AMD EPYC)."]}